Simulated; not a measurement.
{"formula": "Rb5Ni2O4", "space_group": "P-1", "property": "magnetic ground state among collinear orders", "method": {"name": "r²SCAN", "program": "dft", "known_error": "On insulators without a U in our tests, it told rightly whether a magnet has a net moment or is an antiferromagnet in 124 of 135, missed measured ordered moments by 0.4 μB on average, and gave an order to 9 of 22 that really have none. Its competing phases and elements may have used any of our builds. Put on one zero, their energies agreed within 0.13 meV per atom in nine of ten, but about one magnetic run in fifty ended in another state."}, "notes": ["The moments are spins alone, and a site's is that within a sphere whose radius is about 0.4 of its atom's shortest bond.", "A label such as Ni1 counts that element's sites, in the structure's order."], "caution": "Some of these results are doubtful; see the notes after them.", "structure": {"cell": {"a": 7.024, "b": 9.188, "c": 9.47, "alpha": 61.13, "beta": 89.49, "gamma": 70.78}, "sites": [["Rb", "2i", 0.1042, 0.0653, 0.2207], ["Rb", "2i", 0.0899, 0.6679, 0.2215], ["Rb", "2i", 0.2764, 0.4424, 0.982], ["Rb", "2i", 0.372, 0.8631, 0.6304], ["Rb", "2i", 0.3864, 0.3283, 0.6191], ["Ni", "2i", 0.0109, 0.7112, 0.5732], ["Ni", "2i", 0.3698, 0.9265, 0.9667], ["O", "2i", 0.2026, 0.2855, 0.3289], ["O", "2i", 0.2284, 0.7052, 0.4809], ["O", "2i", 0.3098, 0.7598, 0.9559], ["O", "2i", 0.3326, 0.138, 0.9569]], "relaxed_in": "r²SCAN", "starting_structure": "a guess, made by putting other elements into another crystal's structure, and relaxing or resizing it with learned potentials"}, "values": {"magnetic_order": "ferromagnetic", "kind_of_order_is_decided_in_this_method": false, "net_moment_μB_per_formula_unit": 3.0, "magnetisation_T": 0.14, "site_moments_μB": {"Ni1": 0.87, "Ni2": 1.31, "O1": 0.12, "O2": 0.12, "O3": 0.18, "O4": 0.24}, "list_of_orders": [{"order": "parallel spins", "energy_meV_per_magnetic_atom": 0}, {"order": "spins opposed in none of the Ni2–Ni2 pairs at 2.84 Å, none of the Ni1–Ni2 pairs at 4.72 Å, all of the Ni1–Ni1 pairs at 4.75 Å and all of the Ni1–Ni2 pairs at 5.58 Å", "energy_meV_per_magnetic_atom": 0.3}, {"order": "spins opposed in none of the Ni2–Ni2 pairs at 2.84 Å, none of the Ni1–Ni2 pairs at 4.72 Å, half of the Ni1–Ni1 pairs at 4.75 Å and none of the Ni1–Ni2 pairs at 5.58 Å", "energy_meV_per_magnetic_atom": 0.8}, {"order": "spins opposed in all of the Ni2–Ni2 pairs at 2.84 Å, none of the Ni1–Ni2 pairs at 4.72 Å, all of the Ni1–Ni1 pairs at 4.75 Å and none of the Ni1–Ni2 pairs at 5.58 Å", "energy_meV_per_magnetic_atom": 9.7}]}, "ground_state": {"method": "r²SCAN", "program": "dft", "energy_above_hull_meV_per_atom": 23}, "notes_on_the_results": {"notes": ["By their coarse meshes of k-points, the list's energies can be several meV off.", "The magnetic order is undecided, since the lowest states are too close to rank with confidence. One of them has opposed spins and no net moment, and the values are for another.", "This is the lowest state found from 36 collinear starts. The list's distances and energies, per Ni, are from rougher runs with fewer k-points, on the structure relaxed from parallel spins. With the full k-points, and relaxed only where that promised a gain, the best other state lies 0.3 meV per Ni higher. The list leaves out further states, from +1.0 up.", "Without a U, the gap in r²SCAN of a compound with moments on an open d shell can be several times too narrow."]}}